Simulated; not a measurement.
{"formula": "FrAsO2", "space_group": "Pbcm", "property": "relaxed structure and formation energy", "method": {"name": "r²SCAN", "program": "dft", "known_error": "On oxides and halides in our tests, it missed measured formation enthalpies by 0.07 eV per atom and volumes by 1% on average."}, "notes": ["The values with spin–orbit coupling rest on a further run, with no atom moved. All the others leave it out.", "The hull is built from a list of measured and predicted phases of these elements, in the same method. Most of those were relaxed by a learned potential and then loosely by DFT, which in a few left the potential's cell as it was.", "A label such as O1 counts that element's sites, in the structure's order.", "Rough estimates, from structures that learned potentials relaxed, put some other structures of this formula higher, and DFT didn't calculate them.", "Nearly all the compounds of Fr from which the hull is built are copies of like elements' compounds, so a missing competing phase is likelier than usual.", "Francium has no stable isotope, so this crystal is radioactive.", "The gap in r²SCAN is typically 20 to 30% too narrow, by our tests."], "structure": {"cell": {"a": 7.918, "b": 8.746, "c": 5.634}, "sites": [["Fr", "4d", 0.1514, 0.0991, 0.25], ["As", "4d", 0.3375, 0.6564, 0.25], ["O", "4c", 0.7787, 0.25, 0], ["O", "4d", 0.2356, 0.4872, 0.25]], "relaxed_in": "r²SCAN", "before_relaxation": {"source": "a guess, made by putting other elements into another crystal's structure, with its cell estimated from like compounds, by learned potentials and a fit to DFT's volumes", "space_group": "Pbcm", "cell": {"a": 8.006, "b": 8.46, "c": 5.698}, "sites": [["Fr", "4d", 0.146, 0.0984, 0.25], ["As", "4d", 0.3408, 0.6486, 0.25], ["O", "4c", 0.7744, 0.25, 0], ["O", "4d", 0.2327, 0.4732, 0.25]]}}, "values": {"formation_energy_eV_per_atom": -1.564, "energy_above_hull_meV_per_atom": 7, "band_gap_eV": 4.22, "gap_is_direct": false, "least_direct_gap_eV": 4.25, "density_g_per_cm3": 5.62, "volume_Å3_per_atom": 24.39, "magnetic_order": "none", "formation_energy_with_spin_orbit_eV_per_atom": -1.565, "band_gap_with_spin_orbit_eV": 4.21, "least_direct_gap_with_spin_orbit_eV": 4.24, "dimensions_of_bonding": 3, "is_polar": false, "nearest_neighbours_Å": {"As–O": 1.69, "Fr–O": 2.99}, "neighbours": {"Fr": "8 O at 2.99 to 3.53 Å, 4 Fr (2 at 3.86 and 2 at 4.09 Å) and 5 As at 3.89 to 4.14 Å", "As": "3 O (1 at 1.69 and 2 at 1.87 Å) and 5 Fr at 3.89 to 4.14 Å", "O1": "2 As at 1.87 Å (121° apart) and 4 Fr (2 at 3.41 and 2 at 3.53 Å)", "O2": "1 As at 1.69 Å and 4 Fr (2 at 2.99, 1 at 3.22 and 1 at 3.46 Å)"}, "lowest_mixture_of_other_formulas": [{"formula": "Fr3As5O9", "space_group": "P31m", "share_of_atoms": 0.576, "formation_energy_eV_per_atom": -1.514, "structure_is_by_analogy": true}, {"formula": "Fr3AsO4", "space_group": "Pnma", "share_of_atoms": 0.39, "formation_energy_eV_per_atom": -1.785, "structure_is_by_analogy": true}, {"formula": "FrAs15", "space_group": "P-1", "share_of_atoms": 0.034, "formation_energy_eV_per_atom": -0.111, "structure_is_by_analogy": true}], "energy_above_that_mixture_meV_per_atom": 7}, "notes_on_the_results": {"notes": ["DFT reaches this structure both by itself and after a learned potential has taken the relaxation's first steps. No distortion of lower symmetry was looked for, except any that an order of spins or orbitals brings, so the crystal may be unstable against one.", "Through its 3 O, As shares corners with 2 As (As–O–As 121°). That count leaves out Fr.", "The formation energy is relative to bcc Fr (a calculated form, as the solid has never been made), black As (not its usual form) and O₂ molecules.", "The relaxed crystal is itself among the listed phases, one built by analogy with a form of RbAsO₂.", "No moments survive from a start with parallel spins.", "The band gap is indirect, from the zone-boundary point k = (0.5, 0, 0.5) to a point near k = (0.5, 0.17, 0). The least direct gap lies at a point near k = (0.5, 0, 0.4). Here k is in the reciprocal axes of the conventional cell."]}, "run_times": {"relaxation_and_ground_state": ["The learned potential PET-MAD, first guess at the structure, which DFT may not use (16 atoms): 18 s on 4 vCPUs (AMD EPYC).", "r²SCAN single point, 4 runs (16 atoms): from 22 s (16 k-points) to 80 s (24 k-points, spin-polarised) on 4 vCPUs (Intel Xeon), summing to 3.3 min.", "r²SCAN relaxation, 2 runs (16 atoms): 2.5 min (16 k-points, 7 steps) and 3.0 min (24 k-points, 13 steps) on 4 vCPUs (Intel Xeon).", "r²SCAN single point with band energies (16 atoms, 24 k-points, bands at 55 k-points): 20 s on 16 vCPUs (Intel Xeon).", "r²SCAN single point with band energies, 2 runs (16 atoms, 24 k-points): 29 s (bands at 7 k-points) and 48 s (bands at 21 k-points) on 4 vCPUs (Intel Xeon).", "r²SCAN+SOC single point with band energies (16 atoms, 16 k-points, bands at 15 k-points): 94 s on 16 vCPUs (Intel Xeon).", "Together these used 72 vCPU-minutes."]}}